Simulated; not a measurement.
{"property": "nucleation of a metal on a surface: a small cluster, flat against heaped", "metal": "Mo", "atoms": 6, "substrate": "α-cristobalite SiO₂(101) with 4.9 NH₂ per nm²", "series": ["Mo clusters on α-cristobalite SiO₂(101) with 4.9 NH₂ per nm², by the number of atoms", "Clusters of 6 atoms on α-cristobalite SiO₂(101) with 4.9 NH₂ per nm², by the metal", "Clusters of 6 Mo atoms, by the substrate"], "slab": "The slab was cut from the bulk crystal, with two sheets of tetrahedra. Its lowest layers are held at the bulk's places, and their cut bonds are capped with H. Its top was annealed with the learned potential PET-MAD-S 1.6, and r²SCAN+rVV10 then chose among several forms. Its cell has 120 atoms. Its top sheet keeps the crystal's tilts. So a structure in which the slab's atoms have moved far can count some of that gain as binding.", "method": "Plane-wave PAW DFT, with a dipole correction, a 2×2 k-mesh and 0.03 eV of Gaussian smearing, from which the energies are extrapolated to none. r²SCAN+rVV10 (cutoff 570 eV) chose the structures. PBEsol (510 eV) and rev-vdW-DF2 (510 eV) relaxed those again wherever they give a value, with no wider search. All are on r²SCAN+rVV10's lattice. HSE06+D3(BJ) (510 eV) gives single points on r²SCAN+rVV10's structures. In the DFT code each final energy had a search for lower electronic states with collinear spins, which doesn't try every magnetic order. There is no spin–orbit, zero-point or thermal term, and no vibrations were calculated. The free atom is in each method's lowest state, which needn't be the real atom's.", "search": "The learned potentials PET-MAD-S v1.6.0 and PET-OMat-S v1.0.0 (with D3) and a third one relaxed 526 random, grown and altered starts, and any that split or came within 4.3 Å of its periodic image was dropped. r²SCAN+rVV10 at 450 eV on a 1×1 k-mesh shifted off Γ began to relax 14 of their low structures, and went on with 7, of which 3 had the full settings. A potential also chose some of the relaxations' steps, but every structure here ends on DFT's own forces (at most 0.06 eV/Å, or 0.08 in the other relaxed methods).", "definitions": "A cluster is heaped if an atom sits on top of others, or stands over 1.2 Å above one and clearly further from the slab, so an upright one counts. Any other is called flat, and can be tilted, puckered or even three-dimensional. Either may be a saddle. One under which a bond of the slab has parted counts apart, as reacted. Reactions, alloying and defects weren't searched for. But for their difference, the energies are of the lower of flat and heaped, and a positive binding is a gain.", "known_errors": "This method missed our own marks against measurements. In r²SCAN+rVV10, dimers' binding on metals had a median error of 47% (0.09 eV; always guessing the measured median gives 34%), too strong in 6 of 14, with the right sign in 10 of 11 changes over 0.1 eV. Lone atoms' binding, nearly all on metals, had a median error of 26% (0.53 eV; always guessing the measured median gives 15%), too strong in 21 of 26, with the right sign in 48 of 62 changes over 0.1 eV. Whether the flat cluster of six is the lower gave the observed wetting in 50 of 59 pairs, and wrongly said 'wets' in 9 and 'does not wet' in 0, while guessing that metals alone are wetted gets 50. No nitride, silica or passivated face was among these. A search of twice the effort from another seed, on 25 random pairs of this sort, ended over 0.1 eV lower for 8 of 129 structures and as much higher for 1 (by at most 1.2 eV, or 11% of that one's binding against free atoms). It found 6 forms that the first hadn't, and missed 3. With a denser mesh (and a metal one layer thicker) or a wider sheet, the binding per atom of 12 clusters of four against free atoms moved by at most 0.09 eV (2%). Heaped less flat moved by at most 0.11 eV (10% of its mean size), but for one case whose new search missed the lowest heap, by 2.0 eV.", "doubts": ["Some of these results are doubtful; see the notes after them."], "energies_eV": {"binding per atom, against lone adatoms": {"r²SCAN+rVV10": 2.54, "PBEsol": 3.84, "rev-vdW-DF2": 3.5, "HSE06+D3(BJ)": 2.22}, "binding of the last atom, against a lone adatom": {"r²SCAN+rVV10": 3.8, "PBEsol": 5.27, "rev-vdW-DF2": 4.83}, "energy per atom over the bulk metal": {"r²SCAN+rVV10": 2.91, "PBEsol": 2.87, "rev-vdW-DF2": 2.76}, "binding per atom, against free atoms": {"r²SCAN+rVV10": 3.08, "PBEsol": 4.25, "rev-vdW-DF2": 4.0, "HSE06+D3(BJ)": 2.89}, "binding against two clusters, of 4 and 2 atoms": {"r²SCAN+rVV10": 4.27, "PBEsol": 4.47, "rev-vdW-DF2": 4.2, "HSE06+D3(BJ)": 3.98}, "binding against two clusters, of 3 and 3 atoms": {"r²SCAN+rVV10": 5.7, "PBEsol": 6.14, "rev-vdW-DF2": 5.87}}, "agreement_on_the_sign": {"binding per atom, against lone adatoms": "all 4 methods agree"}, "forms_not_found": {"flat": "Of the flat structures that r²SCAN+rVV10 followed, 2 became heaped."}, "reacted_over_the_lowest_intact_in_r²SCAN+rVV10_eV": -0.51, "structures_in_r²SCAN+rVV10": {"surface_cell_ang": [[12.86, 0.0], [-2.05, 12.69]], "heaped": {"shape": "three-dimensional", "raised_atoms": 3, "distances_between_neighbours_ang": [2.21, 2.29, 2.29, 2.32, 2.34, 2.47, 2.48, 2.69, 2.69, 2.72, 2.73, 2.78], "each_atom's_nearest_in_the_slab_ang": ["N 2.32", "N 2.35, H 2.66", "N 4.24", "H 4.30", "H 3.92", "N 2.31"], "heights_over_the_clean_slab's_highest_atom_but_H_ang": [1.18, 1.18, 2.94, 3.69, 2.89, 1.22], "largest_move_of_a_slab_atom_but_H_ang": 0.29, "bader_charge_e": 0.08, "atoms'_Hirshfeld_moments_muB": [0.0, 0.0, 0.0, 0.0, 0.0, 0.0], "moment_of_the_cell_muB": 0.0, "highest_filled_and_lowest_empty_level_on_the_mesh_from_the_vacuum_eV": [-3.03, -2.26], "binding_within_the_cluster_lifted_off_and_frozen_eV": 15.17, "binding_of_that_frozen_cluster_to_the_slab_eV": 3.3, "distance_to_its_periodic_image_ang": 9.9, "atoms_from_its_middle_ang": ["Mo 1.49 0.02 -1.00", "Mo -0.98 -1.05 -1.00", "Mo -1.51 0.39 0.76", "Mo 0.63 0.64 1.51", "Mo 0.52 -1.50 0.71", "Mo -0.14 1.50 -0.97"], "nearest_slab_atoms_ang": ["N -0.51 3.12 -2.58", "N 3.22 0.02 -2.54", "N -2.32 -2.65 -2.08", "H -1.75 -3.46 -1.83", "H 3.43 1.02 -2.52", "O -0.95 -1.14 -3.72", "H -1.37 3.56 -2.25", "H 3.97 -0.44 -2.02", "H 0.21 3.83 -2.47", "H -3.25 -2.76 -1.70", "H 2.37 2.86 -1.73", "Si -2.23 -2.13 -3.73"]}, "reacted": {"shape": "three-dimensional", "distances_between_neighbours_ang": [2.17, 2.31, 2.33, 2.35, 2.36, 2.48, 2.58, 2.74, 2.79, 2.83, 2.84, 3.12], "each_atom's_nearest_in_the_slab_ang": ["N 2.00", "O 2.32, N 2.42", "H 3.50", "N 3.59", "N 2.59, N 2.64, H 2.64, H 2.71, O 2.96", "N 2.51, O 2.70"], "heights_over_the_clean_slab's_highest_atom_but_H_ang": [0.89, 0.6, 2.36, 2.5, 0.41, 0.52], "slab_bonds_parted": {"N–Si": 1}, "largest_move_of_a_slab_atom_but_H_ang": 2.68, "bader_charge_e": 1.15, "atoms'_Hirshfeld_moments_muB": [-0.1, 0.3, -0.2, -0.3, 0.4, -0.2], "moment_of_the_cell_muB": 0.0, "highest_filled_and_lowest_empty_level_on_the_mesh_from_the_vacuum_eV": [-2.73, -2.1], "distance_to_its_periodic_image_ang": 8.8, "atoms_from_its_middle_ang": ["Mo 1.58 0.45 -0.33", "Mo -1.42 -0.36 -0.61", "Mo -0.76 1.05 1.15", "Mo 0.38 -1.16 1.29", "Mo -0.04 2.06 -0.80", "Mo 0.25 -2.03 -0.69"], "nearest_slab_atoms_ang": ["N 3.18 1.02 0.73", "O -2.28 -0.15 -2.75", "N -3.52 -1.49 -1.02", "N -0.13 -4.49 -1.04", "Si 1.62 0.09 -2.83", "N -1.83 3.74 -1.62", "N 1.42 4.22 -1.23", "H 2.13 3.56 -0.90", "H 3.75 0.36 1.25", "O 1.48 -3.39 -2.68", "H 3.29 1.93 1.15", "H -2.43 3.31 -0.93", "H -3.20 -2.41 -0.74", "H 0.57 -4.89 -0.43", "O -1.08 2.07 -3.58", "H 1.16 4.80 -0.44", "H -1.06 -4.77 -0.75", "H -4.34 -1.25 -0.48", "Si 0.16 -4.32 -2.73", "H 4.59 1.12 -0.65", "Si -3.58 -1.14 -2.72", "H -1.67 4.71 -1.38", "O -1.16 -3.54 -3.22", "Si -1.18 0.47 -3.82"]}}, "states_in_HSE06+D3(BJ)": {"heaped": {"moment_of_the_cell_muB": 0.0, "highest_filled_and_lowest_empty_level_on_the_mesh_from_the_vacuum_eV": [-3.2, -2.01]}, "clean slab": {"band_edges_from_the_vacuum_on_a_2x2_mesh_through_Gamma_eV": [-6.7, -0.61]}}, "lone_adatom": {"binding_against_the_free_atom_eV": {"r²SCAN+rVV10": 0.53, "PBEsol": 0.41, "rev-vdW-DF2": 0.5, "HSE06+D3(BJ)": 0.67}, "in_r²SCAN+rVV10": {"each_atom's_nearest_in_the_slab_ang": ["N 2.59"], "heights_over_the_clean_slab's_highest_atom_but_H_ang": [1.16], "largest_move_of_a_slab_atom_but_H_ang": 0.36, "bader_charge_e": 0.05, "atoms'_Hirshfeld_moments_muB": [5.6], "moment_of_the_cell_muB": 6.0, "highest_filled_and_lowest_empty_level_on_the_mesh_from_the_vacuum_eV": [-3.2, -1.22]}}, "free_atom's_unpaired_electrons": {"r²SCAN+rVV10": 6.0, "PBEsol": 6.0, "rev-vdW-DF2": 6.0, "HSE06+D3(BJ)": 6.0}, "bulk_metal_cohesive_energy_eV": {"r²SCAN+rVV10": 5.99, "PBEsol": 7.12, "rev-vdW-DF2": 6.76}, "clean_slab_in_r²SCAN+rVV10": {"band_edges_from_the_vacuum_on_a_2x2_mesh_through_Gamma_eV": [-5.94, -0.5]}, "other_runs": "Those of the lone adatom, the clean slab and the other references are in this pair's record of two atoms, and each smaller cluster's in its own.", "notes_on_the_results": {"doubts": ["Under the flat cluster of 5, a slab atom over 4.5 Å away moved by 1.2 Å, so its energy may include a change of the surface itself.", "Under the heaped cluster of 5, a slab atom over 4.5 Å away moved by 1.2 Å, so its energy may include a change of the surface itself.", "Under the heaped cluster, a slab atom over 4.5 Å away moved by 0.9 Å, so its energy may include a change of the surface itself.", "With 3, 5 and 6 Mo a reacted structure lies lower in r²SCAN+rVV10, so the intact ones that the energies use are only metastable.", "The program questioned the state or energy of the lone adatom in HSE06+D3(BJ) (dispersion_reference_change)."]}, "run_times": ["relaxations with a learned potential, and not DFT, 4 runs (126 atoms): 2 to 50 s each on one shared H100.", "search for a cluster's structures on the learned potential PET-MAD-S v1.6.0 (126 atoms): 1,309 s on 8 vCPUs (Intel Xeon).", "search for a cluster's structures on the learned potential PET-OMat-S v1.0.0 (126 atoms): 1,046 s on 8 vCPUs (AMD EPYC).", "r²SCAN+rVV10 points of a first look at a cluster (first steps chosen on PET-OMat-S v1.0.0, corrected to them), in the DFT code, 5 runs (126 atoms): 279 to 770 s each on 8 vCPUs (AMD EPYC, AMD EPYC 9755, Intel Xeon).", "r²SCAN+rVV10 points of a first look at a cluster, in the DFT code, 7 runs (126 atoms): 376 to 1,060 s each on 8 vCPUs (AMD EPYC, AMD EPYC 9755, Intel Xeon).", "r²SCAN+rVV10 points of a first look at a cluster (first steps chosen on PET-MAD-S v1.6.0, corrected to them), in the DFT code, 2 runs (126 atoms): 905 to 1,220 s each on 8 vCPUs (AMD EPYC 9755, Intel Xeon).", "r²SCAN+rVV10 points that relax a cluster (first steps chosen on PET-OMat-S v1.0.0, corrected to them), in the DFT code, 2 runs (126 atoms): 2,127 to 2,657 s each on 8 vCPUs (AMD EPYC 9755).", "r²SCAN+rVV10 points that relax a cluster, in the DFT code, 5 runs (126 atoms): 235 to 509 s each on 8 vCPUs (AMD EPYC 9755, Intel Xeon).", "r²SCAN+rVV10 points that relax a cluster, with the search for lower states, in the DFT code, 3 runs (126 atoms): 779 to 1,449 s each on 16 vCPUs (Intel Xeon, Intel Xeon 6975P-C, Intel Xeon Platinum 8259CL).", "PBEsol points that relax a cluster, with the search for lower states, in the DFT code (126 atoms): 655 s on 16 vCPUs (Intel Xeon).", "rev-vdW-DF2 points that relax a cluster, with the search for lower states, in the DFT code (126 atoms): 259 s on 16 vCPUs (AMD EPYC).", "HSE06+D3(BJ) single point, with no result as it ran out of memory: 2,517 s on 32 vCPUs (AMD EPYC).", "HSE06+D3(BJ) single point of a cluster on its slab, with the search for lower states, in the DFT code (126 atoms): 103 s on one H100.", "r²SCAN+rVV10 single points of a cluster lifted off its slab, with the search for lower states, in the DFT code (6 atoms): 441 s on 8 vCPUs (Intel Xeon)."]}